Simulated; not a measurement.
{"formula": "ScZrPt2Sn2", "space_group": "R3m", "property": "plasma frequency and Fermi velocity", "method": {"name": "r²SCAN", "program": "The DFT code and BoltzTraP2 26.3.1", "known_error": "In our tests on 28 metals, its plasma frequencies missed the measured ones by 13% in the median and were mostly too high, most of all in the magnets Fe and FeSn, at 1.7 and 2.6 times the measured."}, "notes": ["BoltzTraP2 interpolated the bands from 169 irreducible k-points. The sums over the Fermi surface are at 300 K, without spin–orbit coupling. The plasma frequency is Drude's, unscreened. All electrons are taken to have one mean free path λ, which isn't calculated. Correlations that make electrons heavier are left out."], "values": {"plasma_frequency_eV": 2.64, "rms_fermi_velocity_1e5_m_per_s": 3.35, "resistivity_times_mean_free_path_1e-16_ohm_m2": 25.2, "lowest_plasma_frequency_eV": 2.28, "highest_plasma_frequency_eV": 2.8, "resistivity_times_mean_free_path_along_best_axis_1e-16_ohm_m2": 22.0, "resistivity_times_mean_free_path_along_worst_axis_1e-16_ohm_m2": 35.5}, "structure": {"cell": {"a": 4.506, "c": 22.175}, "sites": [["Sc", "3a", 0, 0, 0], ["Zr", "3a", 0, 0, 0.4973], ["Pt", "3a", 0, 0, 0.1248], ["Pt", "3a", 0, 0, 0.6222], ["Sn", "3a", 0, 0, 0.2492], ["Sn", "3a", 0, 0, 0.7474]], "relaxed_in": "r²SCAN", "starting_structure": "a guess, made by putting other elements into another crystal's structure, and relaxing or resizing it with learned potentials"}, "ground_state": {"method": "r²SCAN", "program": "dft", "energy_above_hull_meV_per_atom": 9, "magnetic_order": "none"}, "notes_on_the_results": {"notes": ["The plasma frequency is 2.80 eV in the ab plane and 2.28 along c, with a root mean square of 2.64. On their own k-mesh, these sums have 0.52 states per eV and atom at the Fermi level.", "The resistivity times λ is 22.0 × 10⁻¹⁶ Ω m² in the ab plane and 35.5 along c, with a harmonic mean of 25.2."]}, "run_times": {"this_property": ["r²SCAN single point with band energies, 2 runs (6 atoms, 392 k-points): 17 s (bands at 58 k-points) and 23 s (bands at 169 k-points) on 4 vCPUs (AMD EPYC).", "r²SCAN single point with band energies (6 atoms, 392 k-points, bands at 320 k-points): 14 s on 16 vCPUs (AMD EPYC).", "BoltzTraP2, band interpolation and Boltzmann transport, 2 runs (6 atoms, 5 bands): 3 s (58 irreducible k-points) and 3 s (169 irreducible k-points) on 4 vCPUs (AMD EPYC).", "Together these used 6.8 vCPU-minutes."]}}